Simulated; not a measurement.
{"series": "Adsorption of O2 on β-Ga₂O₃(010)", "what_changes": "how the surface is ended", "about": "These values are gathered from the members' own records, and the series may have further members that aren't given here. A pair of members is compared in the methods that have both. The methods disagree on it if two put it in opposite orders, each by more than any stated margin, and it's otherwise too close to tell if one is within that margin. Signs are counted likewise. A percentage is null where the mean size is within the margin. Agreement between methods doesn't show that they're right.", "quantities": [{"quantity": "adsorption energy, in eV", "methods_and_checks": ["Plane-wave PAW DFT, with one adsorbate in a periodic slab's cell. A learned potential proposed the poses, r²SCAN+rVV10 relaxed the best, and the other functionals took its lowest structure, which they relaxed again on metals and left as it was elsewhere, so another form may be lower in them. Each value is for the lowest structure found in which the adsorbate stays whole, counted from the clean slab and the free adsorbate, and is negative for binding. A member that reacted in every start, or in effect in its lowest structure, is missing. Reactions weren't searched for and no barrier was calculated, so a member with no remark on a lower product may be only metastable too. Members can also differ in their cell, as each one's coverage shows, and unlike surfaces in their slab's thickness and in how fully they're ended."], "members": [{"member": "bare β-Ga₂O₃(010)", "note": "0.7 per nm²; O bonded to the surface's Ga at 1.97 Å; counted from a metastable form of the clean slab; on a denser k-mesh than usual; this state may have a partly filled band, so its energy may depend more than usual on the coverage; its class is unchecked against measurements; its own record has a doubt", "r²SCAN+rVV10": -0.42, "rev-vdW-DF2": -0.45, "RPBE-D3": -0.19}, {"member": "fluorinated β-Ga₂O₃(010), with 2.9 terminal F and 8.7 bridging F per nm²", "note": "0.7 per nm²; O partly bonded to the surface's Ga at 2.53 Å; counted from a metastable form of the clean slab; its class is unchecked against measurements", "r²SCAN+rVV10": -0.31, "rev-vdW-DF2": -0.19, "RPBE-D3": -0.11, "HSE06-D3": -0.16, "ωB97M-V": -0.27}, {"member": "hydroxylated β-Ga₂O₃(010), with 5.8 terminal OH and 5.8 bridging OH per nm²", "note": "0.7 per nm²; no bond to the surface; counted from a metastable form of the clean slab; its class is unchecked against measurements", "r²SCAN+rVV10": -0.22, "rev-vdW-DF2": -0.13, "RPBE-D3": -0.11, "HSE06-D3": -0.12, "ωB97M-V": -0.19}], "agreement": {"margin": 0.05, "all methods": {"on_each_member's_sign": {"agree": 3, "disagree": 0}, "on_each_pair's_order": {"agree": 2, "disagree": 0, "too_close_to_tell": 1}}, "rev-vdW-DF2 against r²SCAN+rVV10": {"on_each_member's_sign": {"agree": 3, "disagree": 0}, "on_each_pair's_order": {"agree": 3, "disagree": 0}, "mean_difference": 0.06, "mean_absolute_difference_as_percent_of_the_mean_size": 25.3, "mean_absolute_difference_in_changes_between_members_as_percent_of_their_mean_size": 75.0}, "RPBE-D3 against r²SCAN+rVV10": {"on_each_member's_sign": {"agree": 3, "disagree": 0}, "on_each_pair's_order": {"agree": 2, "disagree": 0, "too_close_to_tell": 1}, "mean_difference": 0.18, "mean_absolute_difference_as_percent_of_the_mean_size": 56.8, "mean_absolute_difference_in_changes_between_members_as_percent_of_their_mean_size": 60.0}, "HSE06-D3 against r²SCAN+rVV10": {"on_each_member's_sign": {"agree": 2, "disagree": 0}, "on_each_pair's_order": {"agree": 0, "disagree": 0, "too_close_to_tell": 1}, "mean_difference": 0.125, "mean_absolute_difference_as_percent_of_the_mean_size": 47.2, "mean_absolute_difference_in_changes_between_members_as_percent_of_their_mean_size": 55.6}, "ωB97M-V against r²SCAN+rVV10": {"on_each_member's_sign": {"agree": 2, "disagree": 0}, "on_each_pair's_order": {"agree": 1, "disagree": 0}, "mean_difference": 0.035, "mean_absolute_difference_as_percent_of_the_mean_size": 13.2, "mean_absolute_difference_in_changes_between_members_as_percent_of_their_mean_size": 11.1}}}]}